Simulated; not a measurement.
{"formula": "FrLuSe2", "space_group": "R-3m", "property": "relaxed structure and formation energy", "method": {"name": "r²SCAN+rVV10", "program": "dft", "known_error": "On compounds with a large volume per atom in our tests, it missed measured formation enthalpies by 0.06 eV per atom and volumes by 1.7% on average."}, "notes": ["A learned potential took the relaxation's first steps, and DFT finished it. No distortion of lower symmetry was looked for, except any that an order of spins or orbitals brings, so the crystal may be unstable against one.", "The values with spin–orbit coupling rest on a further run, with no atom moved. All the others leave it out.", "The hull is built from a list of measured and predicted phases of these elements, in the same method. Most of those were relaxed by a learned potential and then loosely by DFT, which in a few left the potential's cell as it was.", "Nearly all the compounds of Fr from which the hull is built are copies of like elements' compounds, so a missing competing phase is likelier than usual.", "Francium has no stable isotope, so this crystal is radioactive.", "The gap in r²SCAN+rVV10 is typically 20 to 30% too narrow, by our tests.", "With spin–orbit coupling a gap in r²SCAN+rVV10 is usually too narrow, so it needn't be nearer the real one than the gap without."], "caution": "Some of these results are doubtful; see the notes after them.", "values": {"formation_energy_eV_per_atom": -1.923, "energy_above_hull_meV_per_atom": 0, "band_gap_eV": 2.06, "gap_is_direct": false, "least_direct_gap_eV": 2.37, "density_g_per_cm3": 7.35, "volume_Å3_per_atom": 31.38, "magnetic_order": "none", "formation_energy_with_spin_orbit_eV_per_atom": -1.923, "band_gap_with_spin_orbit_eV": 1.9, "least_direct_gap_with_spin_orbit_eV": 2.22, "dimensions_of_bonding": 3, "is_polar": false, "nearest_neighbours_Å": {"Lu–Se": 2.83, "Fr–Se": 3.61}, "neighbours": {"Fr": "6 Se at 3.61 Å", "Lu": "6 Se at 2.83 Å [LuSe₆ octahedron, angles 86 to 94°]", "Se": "3 Lu at 2.83 Å and 3 Fr at 3.61 Å"}, "lowest_mixture_of_other_formulas": [{"formula": "FrLu3Se5", "space_group": "Pnma", "share_of_atoms": 0.75, "formation_energy_eV_per_atom": -2.056, "structure_is_by_analogy": true}, {"formula": "Fr2Se", "space_group": "Pnma", "share_of_atoms": 0.25, "formation_energy_eV_per_atom": -1.234, "structure_is_by_analogy": true}], "energy_above_that_mixture_meV_per_atom": -72}, "structure": {"cell": {"a": 4.141, "c": 25.354}, "sites": [["Fr", "3a", 0, 0, 0], ["Lu", "3b", 0, 0, 0.5], ["Se", "6c", 0, 0, 0.2265]], "relaxed_in": "r²SCAN+rVV10", "before_relaxation": {"source": "a guess, made by putting other elements into another crystal's structure, with its cell estimated from like compounds, by learned potentials and a fit to DFT's volumes", "space_group": "R-3m", "cell": {"a": 4.206, "c": 25.217}, "sites": [["Fr", "3a", 0, 0, 0], ["Lu", "3b", 0, 0, 0.5], ["Se", "6c", 0, 0, 0.2279]]}}, "notes_on_the_results": {"notes": ["Through its 6 Se, Lu shares edges with 6 Lu. That count leaves out Fr.", "The formation energy is relative to bcc Fr (a calculated form, as the solid has never been made), hcp Lu (ferromagnetic in r²SCAN+rVV10, unlike the real metal; the moments lower that metal by about 25 meV per Lu atom) and trigonal Se.", "Another structure of this formula, one built by analogy with a form of CsLuS₂, in space group P6_3/mmc, lies 3 meV per atom below the crystal, which counts as a tie, and has nearly the same volume.", "The relaxed crystal is itself among the listed phases, one built by analogy with a form of RbLuSe₂.", "No moments survive from a start with parallel spins.", "The band gap is indirect, from Γ to the zone-boundary point k = (0, 0.5, 1). The least direct gap lies at Γ. Here k is in the reciprocal axes of the conventional cell."]}, "run_times": {"relaxation_and_ground_state": ["The learned potential PET-MAD, first guess at the structure, which DFT may not use (4 atoms): 14 s on 4 vCPUs (AMD EPYC).", "r²SCAN+rVV10 single point, 3 runs (4 atoms): from 13 s (50 k-points) to 46 s (100 k-points, spin-polarised) on 4 vCPUs (Intel Xeon), summing to 78 s.", "r²SCAN+rVV10 relaxation (4 atoms, 100 k-points, 5 steps): 91 s on 4 vCPUs (Intel Xeon).", "r²SCAN+rVV10 single point with band energies, 2 runs (4 atoms, 100 k-points): 20 s (bands at 50 k-points) and 21 s (bands at 8 k-points) on 4 vCPUs (Intel Xeon).", "r²SCAN+rVV10+SOC single point with band energies (4 atoms, 50 k-points, bands at 8 k-points): 38 s on 4 vCPUs (Intel Xeon).", "r²SCAN+rVV10+SOC single point with band energies (4 atoms, 50 k-points, with a search for the band edges over many further k-points): 49 s on 16 vCPUs (Intel Xeon).", "Together these used 31 vCPU-minutes."]}}